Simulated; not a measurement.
{"reaction": "MoOF4 + BH3 → MoH(BH2O)F4", "what": "Addition in the gas: the B–H bond of BH3 adds across Mo=O, with H going to Mo.", "about": "One reaction of two uncharged molecules in the gas. The first is a precursor for atomic layer or chemical vapour deposition, a fragment of one or the product of its earlier exchanges, and the other a co-reactant, etchant, by-product or radical that it may meet. Such reactions run where doses overlap, and are only analogues of those on a surface. The reaction was listed by rule, so the same pair may react faster in another way, and its molecules may never have been made. Each is taken as a monomer, though some, such as BH3 and many of Al's, dimerise. Formulas show which atoms are joined, and no multiple bonds.", "method": {"program": "PySCF 2.15.1, in Gaussian basis sets with density fitting. Elements beyond Kr have scalar-relativistic core potentials, and lighter ones no relativity.", "search": "The learned potential OrbMol-v2 searched each molecule's shapes, conformers and spins. It sought the path from random guesses with the bonds half made, and by drawing the free molecules together, and followed each saddle down on both sides. Isomers of one complex are taken to interconvert freely.", "structures": "The lowest few forms of each molecule and the lowest path's saddles were relaxed in ωB97X-D3(BJ), in def2-TZVP with def2-SVP on C and H. So were that path's intermediates, and the reactants' complex and the deepest one where the potential binds them by over 34 kJ/mol, in one whole spin. That functional also gave the harmonic vibrations (by finite differences), the dipoles, the Mayer bond orders and the Hirshfeld charges, whose free atoms are spherical, spin-restricted Hartree–Fock ones.", "energies": "Single points on those structures in def2-TZVPD, with no counterpoise correction. ωB97M-V is the main method, and each molecule has the spin that is lowest in it. Open shells are unrestricted, and so is a singlet saddle, pair's complex or molecule with a partly filled d shell, where ωB97X-D3(BJ) finds that lower. Those states were tested for stability only in that functional, from which the others start. The d⁰ molecules of Cr, Ru and Os were tested too, unless a doubt says otherwise, but are taken as open shells only where all four functionals prefer that by 8 kJ/mol or more, since exact exchange favours it. Other singlet molecules are restricted and untested. r²SCAN has no exact exchange, and usually puts barriers too low. Spin–orbit coupling is left out, but for the levels of free O, OH and halogen atoms, which are from separate first-order PBE0 runs in our DFT code.", "CCSD(T)": "On restricted Hartree–Fock orbitals with a frozen core, in def2-TZVPP, plus MP2's change on going to def2-QZVPP. It isn't extrapolated to a complete basis. Transition metals' outer s and p shells, and the d shells of Ga to Br and In to I, are correlated in these valence bases with no counterpoise correction, which overbinds their saddles and complexes (by up to 26 kJ/mol, or 39%, in a few tests in MP2).", "thermal_terms": "Ideal gases at 1 bar, of rigid rotors with unscaled harmonic vibrations, each in one conformer. The entropy of modes under about 100 cm⁻¹ is damped by Grimme's formula. All the methods share these terms.", "rates": "Transition-state theory from the free reactants over each saddle, with Eckart's tunnelling. That is in series with their meeting, as hard spheres 5 Å across, and with the products' parting, by detailed balance with such a meeting (or for a single product, with its falling apart at kT/h). They're forward rates, in the limit of high pressure, with any complex in a steady state. An error of 10 kJ/mol changes one eightfold at 300 °C. The shared entropies' error can be tenfold too, and isn't in the spread."}, "known_errors": ["Against measurements on small molecules, ωB97M-V missed three of our five marks. Its reaction enthalpies are off by 7 kJ/mol on average (8%) in 27 cases with no transition metal, which passed, and by 20 (24%) in 14 with one, which missed. Its 16 rates of abstraction are off threefold on average, which passed. Its 12 other rates are off twentyfold, and their changes between like cases by 106%, which missed. The worst are its only two of transition metals: Ti(NMe2)4 with NH3 is ten million times too slow, for no known reason, and Fe(CO)4 with H2, which changes spin, 20,000 times too fast. Its 20 activation energies are off by 7 kJ/mol (42%), which missed. In that order CCSD(T), which lacks that Ti case, is off by 6%, 16%, elevenfold, eightfold and 21%. Four more cases have no calculated rate. Nearly all the rates are of silanes and germanes, and none is of Mo, W, Ru, Rh or Ir, nor of an exchange between centres, a silylation, an addition to an oxo or a transfer of O.", "In 47 random cases with a rate, most of them small, a separate search from other random starts gave one over ten times higher in 1 (2%), by 300,000 times, and over ten times lower in 2.", "DFT refines only the potential's lowest saddle for a stage, unless that fails. "], "molecules": {"MoOF4": {"spin": "singlet", "charges_e": ["Mo +1.13"], "dipole_D": 0.24, "symmetry_number": 4}, "BH3": {"spin": "singlet", "reacting_bonds": ["B–H 1.20 Å, order 0.98"], "charges_e": ["B +0.18"], "dipole_D": 0.0, "symmetry_number": 6}, "MoH(BH2O)F4": {"spin": "singlet", "reacting_bonds": ["Mo–H 1.65 Å, order 0.92", "B–O 1.36 Å, order 1.08"], "charges_e": ["Mo +1.05", "B +0.23"], "dipole_D": 2.05, "symmetry_number": 1}}, "the_parted_bond_in_the_product": "B–H 3.12 Å, order 0.00", "reaction_enthalpy_at_298_K_kJ_mol": {"ωB97M-V": 9.5, "PW6B95-D3(BJ)": 2.6, "PBE0-D3(BJ)": 3.1, "r²SCAN-D4": 1.3, "CCSD(T)": 30.5, "range": "29.2 kJ/mol, 311% of their mean size", "signs": "too near zero to tell"}, "of_which_zero_point_kJ_mol": 12.3, "reaction_entropy_at_298_K_J_mol_K": -125.7, "ωB97M-V_reaction_free_energy_at_1_bar_kJ_mol": {"100 °C": 56.8, "200 °C": 69.9, "300 °C": 83.0, "400 °C": 95.9}, "paths": [{"whole_spin": "singlet", "tries": 192, "path": "The lowest found. A lower one may exist.", "stages": [{"saddle_between": "the reactants' complex and an intermediate with both the old and the new bonds, by descents in DFT", "imaginary_mode_cm-1": "175i", "enthalpy_over_the_free_reactants_at_298_K_kJ_mol": {"ωB97M-V": 12.3, "PW6B95-D3(BJ)": 3.7, "PBE0-D3(BJ)": 1.5, "r²SCAN-D4": -4.7, "CCSD(T)": 17.8, "range": "22.5 kJ/mol, of values near zero", "signs": "differ"}, "of_which_zero_point_kJ_mol": 11.0, "entropy_at_298_K_J_mol_K": -132.1, "parting": ["B–H 1.22 Å, order 0.84"], "forming": ["Mo–H 2.50 Å, order 0.15", "B–O 1.87 Å, order 0.33"], "other_bonds_between_the_two": ["Mo–B 2.83 Å, order 0.14"], "charge_on_the_first_reactants_atoms_e": 0.16, "structure_Å": "Mo 0.00 0.00 0.00; F -0.51 1.52 0.85; F -0.67 -0.69 -1.55; F 1.04 1.10 -1.02; F -1.49 -0.74 0.77; O 1.14 -0.76 0.95; B 2.10 -1.89 -0.20; H 3.19 -1.41 -0.03; H 1.53 -1.55 -1.22; H 1.80 -2.95 0.26"}, {"saddle_between": "an intermediate with both the old and the new bonds and the product, by descents in DFT", "imaginary_mode_cm-1": "147i", "enthalpy_over_the_free_reactants_at_298_K_kJ_mol": {"ωB97M-V": 25.8, "PW6B95-D3(BJ)": 20.5, "PBE0-D3(BJ)": 18.7, "r²SCAN-D4": 16.9, "CCSD(T)": 41.5, "range": "24.6 kJ/mol, 100% of their mean size", "signs": "agree"}, "of_which_zero_point_kJ_mol": 10.7, "entropy_at_298_K_J_mol_K": -131.9, "parting": ["B–H 2.17 Å, order 0.04"], "forming": ["Mo–H 1.67 Å, order 0.89", "B–O 1.39 Å, order 0.99"], "charge_on_the_first_reactants_atoms_e": -0.11, "structure_Å": "Mo 0.00 0.00 0.00; F -0.19 1.78 0.45; F 0.27 -1.32 -1.24; F 1.76 0.54 -0.09; F -1.47 0.32 -1.06; O 0.48 -1.15 1.34; B -0.44 -1.56 2.30; H -0.39 -1.04 3.38; H -1.28 0.03 1.07; H -1.21 -2.43 2.01"}], "lowest_complexes_found": [{"what": "an intermediate with both the old and the new bonds", "enthalpy_over_the_free_reactants_at_298_K_kJ_mol": {"ωB97M-V": -13.8, "PW6B95-D3(BJ)": -28.7, "PBE0-D3(BJ)": -32.9, "r²SCAN-D4": -41.4, "range": "27.6 kJ/mol, 95% of their mean size", "signs": "agree"}, "entropy_at_298_K_J_mol_K": -143.4, "parting": ["B–H 1.31 Å, order 0.56"], "forming": ["Mo–H 1.93 Å, order 0.41", "B–O 1.54 Å, order 0.65"], "other_bonds_between_the_two": ["Mo–B 2.44 Å, order 0.28"], "charge_on_the_first_reactants_atoms_e": 0.12}]}], "rates": {"°C": [100, 200, 300, 400], "log10_rate_constant_cm3_per_molecule_and_s": {"ωB97M-V": [-17.0, -16.1, -15.5, -15.1], "PW6B95-D3(BJ)": [-16.2, -15.5, -15.0, -14.7], "PBE0-D3(BJ)": [-16.0, -15.3, -14.9, -14.5], "r²SCAN-D4": [-15.7, -15.1, -14.7, -14.4], "CCSD(T)": [-19.2, -17.8, -16.9, -16.3], "range": [3.5, 2.7, 2.2, 1.9]}, "ωB97M-V_log10_chance_per_collision": [-7.8, -6.9, -6.4, -6.0], "ωB97M-V_limited_at_300_°C_by": "a saddle", "ωB97M-V_tunnelling_factor_at_the_highest_saddle": [1.0, 1.0, 1.0, 1.0]}, "doubts": ["A single product has to lose its energy in collisions, so at a reactor's low pressure the rate can be far lower, or the product may fall apart in another way.", "Some of these results are doubtful; see the notes after them."], "notes_on_the_results": {"doubts": ["In ωB97X-D3(BJ) MoH(BH2O)F4 has a singlet form at least 50 kJ/mol lower, in which a new B–F bond has formed, so it may not last."]}, "run_times": ["search over shapes, conformers and spins, with the learned potential OrbMol-v2, 3 runs (4 to 10 atoms): 12 to 49 s each on 4 vCPUs (AMD EPYC).", "ωB97X-D3(BJ) relaxations and vibrations, and single points in four functionals, in PySCF, 2 runs (6 to 10 atoms): 175 to 1,288 s each on 8 vCPUs (AMD EPYC).", "ωB97X-D3(BJ) relaxations and vibrations, and single points in four functionals, in PySCF (4 atoms): 14 s on 4 vCPUs (AMD EPYC).", "search for a reaction's path, with the learned potential OrbMol-v2, 2 runs (10 atoms): 166 to 344 s each on 16 vCPUs (AMD EPYC, Intel Xeon).", "ωB97X-D3(BJ) saddle search and vibrations, and single points in four functionals, in PySCF, 2 runs (10 atoms): 1,386 to 1,790 s each on 8 vCPUs (AMD EPYC).", "ωB97X-D3(BJ) relaxation of a complex, its vibrations, and single points in four functionals, in PySCF (10 atoms): 565 s on 8 vCPUs (AMD EPYC).", "CCSD(T) in a triple-zeta basis, and MP2 in that and a quadruple-zeta one, in PySCF, 3 runs (10 atoms): 1,104 to 1,632 s each on 16 vCPUs (AMD EPYC).", "CCSD(T) in a triple-zeta basis, and MP2 in that and a quadruple-zeta one, in PySCF (6 atoms): 485 s on 8 vCPUs (AMD EPYC).", "CCSD(T) in a triple-zeta basis, and MP2 in that and a quadruple-zeta one, in PySCF (4 atoms): 5 s on 4 vCPUs (AMD EPYC)."]}